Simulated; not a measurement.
{"film": "amorphous In–Ga–Zn oxide (In:Ga:Zn = 2:1:2)", "defect": "one F in place of an O", "series": "F atoms in place of O in amorphous In–Ga–Zn oxide (In:Ga:Zn = 2:1:2), from site to site", "method": "Plane-wave PAW DFT in our DFT code, at the one k-point (¼, ¼, ¼) and at the film's own fixed lattice. r²SCAN found the structures, with the middle of a smooth cutoff at 330 eV in the searches and then at 540 eV. HSE06, DD-PBE0 and HISS are single points at those structures, at 510 eV. DD-PBE0 has 1/ε∞ = 0.265 of exact exchange, by the film's calculated ε∞, and HISS is a double range-separated hybrid. An even number of electrons was relaxed without spin, and then tested for a lower magnetic state in r²SCAN, but not in the hybrids. \"HSE06, relaxed\" is no single point, but has each structure converged again in HSE06. At each charge DFT relaxed starting structures about the site. Where a first round of those gave a form of the wanted sort, with an even number of electrons, a learned potential proposed more. The lowest form of that sort was taken, which needn't be the lowest in the cell. Where hops were searched, it then settled, step by step, into any lower minimum that it reaches with its charge kept, either over less than 0.2 eV or, if that minimum is no hop away, by a way no higher than its lowest hop. The film wasn't annealed about it. At +1 it's the ion F⁻ at the chosen O's site, or within 2.5 Å of it. At −1, r²SCAN searched for a form that traps two further electrons on metals, of which one lies within 4.2 Å of that site or of the ion. Where there is none, or the level (+1/−1) lies over the conduction edge, it's a shallow donor as far as this search shows, and any such trap is at most metastable. Its starts had the ion at or beside its site, so that form and level are for an ion that has had no time to diffuse away. Parting into a neutral vacancy and a distant ion is often lower, and is estimated apart, where both were calculated. That adds the vacancy's formation energy to that of the added ion that is its cell's lowest in r²SCAN, with no interaction or barrier. Charge 0 wasn't searched, since all three traps of one electron that we tested gave it to the band in a larger cell. A hop moves the defect by over 1.5 Å, or changes which anions are bonded to each other. It keeps its charge all the way, and in r²SCAN has a barrier back of at least 0.15 eV. Ways on which the charge leaves for a band weren't aimed at, and don't count. A move of under 2.5 Å counts only if the ion both loses a metal and gains one. Changing places with an O was hardly searched. A hop may only cross the void that it's in, and leaving that can take several times as much, so the lowest doesn't show how mobile it is. Its hops were aimed at places between the film's atoms. Most leave its own site vacant, though an O may move in. Those by way of a second vacancy, which may be far lower, weren't searched. A hop's barrier is r²SCAN's highest saddle over the start, with no zero-point energy or correction for images. Where it has several, those within 0.1 eV of that one were tested too, and some lower ones, as where its prefactor is large. Its rate adds the waiting time over any of them that lengthens the wait by a quarter or more in some method. An untested one may still be the slowest. A rate is along that one way, and counts no time in any minimum but the start. A hop's end may fall further. A single hop may be undone, so these aren't the activation energies of diffusion. Climbing-image nudged elastic bands (NEBs) ran towards the likeliest neighbouring minima. A saddle was sought at each hump, and any that converged was relaxed down both sides, until saddles, or NEBs with no hump, joined the two ends, or a few rounds had run. The lowest hops found are given, with each sort of end in turn. Rates are from harmonic transition-state theory with quantum modes and no thermal expansion, times Skodje and Truhlar's tunnelling factor for a parabolic barrier. A prefactor is one saddle's rate divided by exp(−barrier/kT), so it includes the zero-point energy, which the barrier leaves out. Every method's rate has r²SCAN's prefactor, in which any other mode within 15 cm⁻¹ of zero counts as 15. The modes are the whole cell's, at the lower cutoff. Structures and charges are r²SCAN's. A way that was still unjoined after a few rounds of NEBs was dropped, unless those put it under every joined hop, in which case more were run. In, Ga and Zn count as bonded to O, F or N within 2.65, 2.35 and 2.5 Å, and to Cl within 0.35 more. Two anions are bonded within 2.1 Å, or 2.3 with Cl. A metal's count of O leaves out an added O₂. Its bond to O is broken or made if it passes that length by 0.15 Å on both sides.", "film's_making": "The film is modelled by 7 cubic, periodic and stoichiometric cells of 161 atoms, with no surface and no hydrogen of their own. A learned potential cooled each from a melt, at 10 K/ps from 1,900 to 700 K, at no pressure. 1 more of this film's cells was dropped for beginning to crystallise. r²SCAN relaxed the cells to zero pressure, though a cube keeps a shear stress of about 1 GPa, and aged them: it put a vacancy (neutral, and +2) or a proton at each O, or a hydride beside each metal atom, relaxed, undid that and relaxed again, and kept any form that was over 0.04 eV lower with no O–O or metal–metal bond. A wider search can still find lower ones. A sputtered or ALD film isn't made so, and its structure may differ.", "known_errors": "At 14 sites of seven such defects in two compositions, r²SCAN's search was repeated with about twice the starts and paths. Two, of F and Cl in an O's place, found lower starts and hadn't ended. Of the others' 14 lowest barriers, eight stayed within 0.05 eV, and six fell, by 3 to 23%, so a lower hop is often missed. Converged again in cells four times as large, in r²SCAN at the lower cutoff, 13 barriers moved by 0.06 eV (root mean square; 4% of their mean), and one of them by about 20%. Another, which moves 26 atoms, didn't converge there. At the same structures, 94 r²SCAN barriers, none of them O₂'s, differed in VASP by 0.05 eV (root mean square; 4% of their mean), and the oxide ion's by 9%. Against the RPA at the same structures, 131 barriers of F, Cl, N₂ and the oxide ion differed by 8% in r²SCAN, 4% in HSE06, 5% in DD-PBE0 and 14% in HISS (root mean squares, over their mean of 1.3 eV). These defects' prefactors weren't tested, and nor was the harmonic approximation.", "lab_check": "We know of no measured barrier or rate that is surely this defect's, so these values are unchecked.", "cell": {"atoms": "In28 Ga14 Zn28 O91", "side_Å": 12.69, "film's_density_g/cm³": 6.03}, "site": "cell 7, site 71 (In2Ga), an O that was chosen at random, apart from its cell's others", "charges": [{"charge": "+1", "start": {"it_is": "a fluoride ion", "its_anions": [{"atom": "F", "its_metals_(and_how_many_O_each_has)": "In at 2.06 Å (5 O), In at 2.15 Å (5 O)", "Bader_charge_e": -0.79}]}, "search": "36 relaxations at neighbouring places, 32 NEBs and 33 saddles, some of which may be the same", "hops": [{"hop": "F moves to another place", "its_move_Å": 2.87, "its_metals": {"kept": "none", "lost": "In2", "gained": "In2Ga"}, "from_its_site_at_the_start_and_the_end_Å": [0.7, 2.6], "an_O_ends_within_1_Å_of_where_it_was": false, "saddles_on_the_way": 2, "film's_change": {"furthest_move": "F by 2.87 Å", "move_over_0.5_Å": "1 F, 5 O, 2 Zn, 2 In and 1 Ga", "bonds_broken": "2 In–O and 4 Zn–O", "bonds_made": "3 In–O and 3 Zn–O"}, "saddle": {"its_unstable_mode_moves_most": "F", "its_anions": [{"atom": "F", "its_metals_(and_how_many_O_each_has)": "Ga at 1.98 Å (4 O), In at 2.25 Å (4 O)", "Bader_charge_e": -0.81}], "atoms_within_3.5_Å_of_the_moving_F_xyz": "F 0.00 0.00 0.00; Ga 0.78 -0.82 -1.62; In 0.51 0.65 2.09; O -1.45 -0.01 1.96; O 1.89 0.83 -1.56; O 1.92 -1.73 -0.45; O -0.94 -1.21 -2.22; In 0.63 -2.50 1.24; Ga -2.58 1.02 0.91; O 2.35 1.21 1.48; In 3.17 -0.09 -0.02; Zn 1.16 2.58 -1.61; O -0.40 -3.21 -0.40; Zn -1.55 0.47 -2.88; O 1.24 -1.19 2.84; In -2.31 -2.23 -0.88; O -2.27 2.45 -0.19; O -0.58 2.11 -2.63; O -3.44 -0.37 0.02", "imaginary_wavenumber_cm⁻¹": 74}, "end": {"it_is": "a fluoride ion", "its_anions": [{"atom": "F", "its_metals_(and_how_many_O_each_has)": "Ga at 1.98 Å (4 O), In at 2.34 Å (5 O), In at 2.51 Å (5 O)", "Bader_charge_e": -0.8}]}, "end_over_the_start_eV": {"r²SCAN": 0.96, "HSE06": 1.0, "DD-PBE0": 1.01, "HISS": 1.15, "HSE06, relaxed": 1.06}, "barrier_eV": {"r²SCAN": 1.23, "HSE06": 1.3, "DD-PBE0": 1.32, "HISS": 1.54, "HSE06, relaxed": 1.35}, "barrier's_range_across_methods": {"eV": 0.32, "percent_of_their_mean": 23}, "zero-point_change_eV": -0.06, "other_saddles_that_slow_it": [{"over_r²SCAN's_highest_eV": {"r²SCAN": -0.04, "HSE06": -0.04, "DD-PBE0": -0.05, "HISS": -0.07}, "imaginary_wavenumber_cm⁻¹": 60, "zero-point_change_eV": -0.05, "prefactor_THz": {"100 °C": 50.0, "250 °C": 44.0, "400 °C": 41.0}}], "rates": {"100 °C": {"prefactor_THz": 77.0, "log10_of_the_rate_per_second": {"r²SCAN": -2.8, "HSE06": -3.8, "DD-PBE0": -4.1, "HISS": -7.0, "HSE06, relaxed": -4.5}, "range_in_decades": 4.2}, "250 °C": {"prefactor_THz": 62.0, "log10_of_the_rate_per_second": {"r²SCAN": 1.8, "HSE06": 1.1, "DD-PBE0": 0.9, "HISS": -1.2, "HSE06, relaxed": 0.6}, "range_in_decades": 3.0}, "400 °C": {"prefactor_THz": 57.0, "log10_of_the_rate_per_second": {"r²SCAN": 4.3, "HSE06": 3.8, "DD-PBE0": 3.7, "HISS": 2.1, "HSE06, relaxed": 3.5}, "range_in_decades": 2.3}}, "notes": ["Its rates count the other saddle given too, while the barrier and the prefactor beside them are those of r²SCAN's highest alone. A height over it is from single points at both saddles, as the search left them, with spin tested only at a narrow gap. Relaxed HSE06 takes HSE06's."]}], "barriers_of_the_other_hops_that_were_found,_in_r²SCAN_at_the_lower_cutoff_eV": [1.44, 1.99, 2.28, 2.76, 3.03], "notes": ["While its hops were searched, it settled 0.09 eV under the first search's lowest form, in r²SCAN, and they start from there.", "r²SCAN's search also met a minimum 0.36 eV under the start, with the defect 3.2 Å away and 2 of the atoms moved by over 0.5 Å."]}], "note_on_the_runs": "A run of rough relaxations has up to four, with the time of all and the steps of the longest.", "run_times": ["rough r²SCAN relaxations of a search, in our DFT code, 10 runs (161 atoms): 482 to 1,978 s each on 4 vCPUs (AMD EPYC, Intel Xeon).", "rough r²SCAN bands, with their saddles and descents, in our DFT code, 32 runs (161 atoms): 296 to 3,647 s each on 4 vCPUs (AMD EPYC, AMD EPYC 9755, Intel Xeon).", "r²SCAN saddle search and single point, in our DFT code (161 atoms): 539 s on 8 vCPUs (Intel Xeon).", "single points in HSE06, DD-PBE0, HISS, with the search for lower states, in our DFT code, 2 runs (161 atoms): 38 to 42 s each on one H100.", "HSE06 saddle search and single point, in our DFT code (161 atoms): 34 s on one H100.", "r²SCAN relaxation and single point, in our DFT code (161 atoms): 189 s on 8 vCPUs (AMD EPYC).", "HSE06 relaxation and single point, in our DFT code (161 atoms): 27 s on one H100.", "the whole cell's rough r²SCAN force constants, by finite differences, in our DFT code, 3 runs (161 atoms): 182 to 194 s each on one H100.", "single points in r²SCAN, HSE06, DD-PBE0, HISS, with the search for lower states, in our DFT code, 2 runs (161 atoms): 51 to 67 s each on one H100."]}